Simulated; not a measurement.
{"guest": "O", "face": "Cu(100)", "about": "O on the face and between the atoms under it. That bears on whether it gathers at the face of a growing film of Cu, or is buried in it.", "coverage": "6 O atoms in the cell, or 10.2 on each nm²", "method": "Plane-wave PAW DFT in VASP 6.6.1, with its usual datasets at 450 eV. rev-vdW-DF2 made the structures, from the proposals of the learned potential PET-MAD. RPBE, BEEF-vdW and r²SCAN+rVV10 are single points on those, with all lengths scaled to each one's own lattice. The face is an ideal one, in a small cell with no other defect, and energies are electronic unless they say otherwise. The slab is Cu63, 10.8 Å thick with its lowest 18 atoms held, in a cell of 0.59 nm² by 24.3 Å. Its k-mesh is 3×3 for structures and 7×7 for energies, which are extrapolated from a Gaussian smearing of 0.2 eV, and have a dipole correction. The slab's runs have no spin, and each state was tested for a magnet from one start in rev-vdW-DF2. Against rev-vdW-DF2's, lengths are +2.0% in RPBE, +1.6% in BEEF-vdW, -1.0% in r²SCAN+rVV10. A depth is measured from the surface that a ball of radius 4 Å traces as it rolls over the film's nuclei. An atom is on the face where that is negative, shallow down to 2.15 Å, and deep from there to 4.3 Å.", "search": "PET-MAD relaxed 64 layers on the lone atom's sites, and DFT 4 of them.", "outcome": "No layer was found that both stays on the face as separate atoms and leaves the film's atoms on their sites, so no guest was taken under. In rev-vdW-DF2 the starts ended 4 with one of the layer's guests under the face. In the lowest, the guests' depths are -1.1, -0.9, -0.9, -0.6, 0.0 and 0.0 Å, and a film atom has moved by 1.3 Å.", "run_times": ["rev-vdW-DF2 single points on a crystal at several volumes in VASP (1 atoms): 406 s on 16 vCPUs (AMD EPYC).", "RPBE single points on a crystal at several volumes in VASP (1 atoms): 24 s on 16 vCPUs (AMD EPYC).", "BEEF-vdW single points on a crystal at several volumes in VASP (1 atoms): 333 s on 16 vCPUs (AMD EPYC).", "r²SCAN+rVV10 single points on a crystal at several volumes in VASP (1 atoms): 81 s on 16 vCPUs (AMD EPYC).", "a search with the learned potential PET-MAD, 2 runs (63 to 69 atoms): 60 to 183 s each on 16 vCPUs (AMD EPYC).", "rev-vdW-DF2 relaxation of a slab in VASP, with the learned potential PET-MAD choosing the steps, 6 runs (63 to 69 atoms): 699 to 2,400 s each on 16 vCPUs (AMD EPYC).", "rev-vdW-DF2 single point on a slab in VASP, with Bader's charges by critic2 (63 atoms): 1,488 s on 16 vCPUs (AMD EPYC).", "RPBE, BEEF-vdW and r²SCAN+rVV10 single points on a slab in VASP (63 atoms): 5,183 s on 16 vCPUs (AMD EPYC).", "rev-vdW-DF2 test for spin in VASP (63 atoms): 1,705 s on 16 vCPUs (AMD EPYC).", "rev-vdW-DF2 relaxation of a molecule, and its single points in four functionals, in VASP, 2 runs (2 to 3 atoms): 132 to 209 s each on 16 vCPUs (AMD EPYC)."]}